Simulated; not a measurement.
{"material": "P-3m1 BaMg₂Sb₂(10-11) on I-42m Zr₃GeO₈(101)", "family": "junctions of semiconductors and insulators", "design": {"substrate": "Zr3GeO8", "film": "BaMg2Sb2", "fit": 1}, "method": "One abrupt interface between two stoichiometric slabs in vacuum, at 0 K, with the film strained to the substrate. Each crystal was relaxed beforehand in r²SCAN+rVV10 in VASP. The learned potential PET-MAD ranked its faces and endings, and with D3 chose the arrangement, and but for a ferromagnet set the film's thinning and inner displacements and each slab's far face, which DFT holds as they are. r²SCAN+rVV10 in our DFT code (PAW, 480 eV, dipole correction) relaxed up to 6 Å on each side of the interface, and the same atoms of each slab alone, for up to three pairs of endings. The values are those of the pair with the highest work of separation less what its two cuts cost in the potential. Band edges are those of the unstrained bulk crystals in HSE06, plus any spin–orbit shift from r²SCAN in VASP, lined up by the atoms' potentials in each slab's middle, and followed to the interface along any field there.", "check_against_measurements": {"summary": "The valence offsets were compared with published measurements on 103 pairs, whatever face was measured, and the conduction offsets on 40, many of them derived from measured gaps. They were 0.91 and 0.93 eV off (root mean square). Half of the valence offsets were within 0.38 eV, but 19 missed by over 1 eV, and the worst by 3.9 eV. Sorted afterwards, those with a face that is said to be made neutral by a partly filled plane, or with a warning of a field, did no better than predicting no change, and those with a gap of over 6 eV were about 1.2 eV off. The work and the dipole are unchecked. About a fifth of the library was added after this comparison: most of its magnets, ordered alloys and semimetals, every crystal of over 24 atoms, and those with Pr, Nd or a noble gas.", "properties": {"valence offset": {"bar": "missed, with a mean error in a change of 0.92 eV, against a bar of 0.35 and 1.76 for predicting no change", "least_change_taken_as_resolved": "0.95 eV"}, "conduction offset": {"bar": "missed, with a mean error in a change of 0.70 eV, against a bar of 0.35 and 1.42 for predicting no change", "least_change_taken_as_resolved": "0.95 eV"}}}, "known_limit": "Where a line on other endings gives only their values, their warnings weren't printed. Such an ending may have a field, charge in its bands, next to no gap or rearranged atoms, as about half of those in a test of junctions did. Our DFT code often warns that a k-mesh, which is shifted off Γ, lacks the crystal's symmetry. For 107 bulk crystals with that warning, the HSE06 gaps were within 0.1 eV of VASP's. Its effect on the slabs is untested.", "warnings": ["Nothing tests whether the two crystals would react, or whether this interface could be grown. Other faces, endings or oxygen contents can give very different values."], "substrate": {"formula": "Zr3GeO8", "space_group": "I-42m", "lattice_lengths_A": [5.009, 5.009, 10.454], "face": "(101)", "cells_in_the_ending": 1, "outer_planes_before_relaxing": "ZrO, O₂ at 0.8 Å, Ge at 1.4 Å, O₂ at 2.0 Å", "hse06_gap_eV": 5.72, "spin_orbit_coupling_included": true, "bare_ionisation_energy_eV": 7.28, "bare_electron_affinity_eV": 1.57}, "film": {"formula": "BaMg2Sb2", "space_group": "P-3m1", "lattice_lengths_A": [4.776, 4.776, 8.149], "face": "(10-11)", "cells_in_the_ending": 1, "outer_planes_before_relaxing": "Mg, BaSb at 1.0 Å, Sb at 1.3 Å, Mg at 2.1 Å", "hse06_gap_eV": 1.17, "spin_orbit_coupling_included": true, "bare_ionisation_energy_eV": 3.86, "bare_electron_affinity_eV": 2.69}, "fit": "2 cells of BaMg₂Sb₂(10-11) on 3 of Zr₃GeO₈(101), with [11-2-3] along [1-3-1], in 87.1 Å² and 204 atoms; the film is strained by +0.5% and −0.7% in the plane and +0.2% along its normal", "values": {"valence_offset_eV": 4.03, "conduction_offset_eV": -0.52, "work_of_separation_J_per_m2": 1.36, "shortest_distance_across_A": 1.96, "interface_dipole_eV": 0.61, "alignment": "straddling (type I), with the lower conduction edge in BaMg₂Sb₂ and the higher valence edge in BaMg₂Sb₂"}, "standard_errors": {}, "definitions": {"valence_offset_eV": "The film's valence edge less the substrate's.", "conduction_offset_eV": "The film's conduction edge less the substrate's.", "work_of_separation_J_per_m2": "The energy to part the interface into two relaxed slabs, with the film still strained.", "shortest_distance_across_A": "The shortest distance between an atom of the substrate and one of the film.", "interface_dipole_eV": "How far joining raises the film's levels against the substrate's, from where a common vacuum level puts them."}, "search": ["the learned potential PET-MAD, with D3's dispersion, relaxed 96 placings of 3 pairs of endings, and has a work of separation of 1.50 J/m² for this one", "Zr₃GeO₈ ends, before relaxing and in one cell of its face, in ZrO, O₂ at 0.8 Å, Ge at 1.4 Å, O₂ at 2.0 Å", "BaMg₂Sb₂ ends, before relaxing and in one cell of its face, in Mg, BaSb at 1.0 Å, Sb at 1.3 Å, Mg at 2.1 Å"], "other_endings": ["in the same DFT with Zr₃GeO₈ ending in O, ZrO at 0.6 Å, ZrO at 1.5 Å, O at 1.8 Å, which ranks 0.23 J/m² behind: valence offset +3.77 eV, conduction offset −0.78 eV, dipole −0.10 eV and work of separation 1.31 J/m²", "in the same DFT with Zr₃GeO₈ ending in ZrO, O at 0.3 Å, ZrO at 1.2 Å, O₂ at 1.8 Å, which ranks 0.25 J/m² behind: valence offset +3.94 eV, conduction offset −0.61 eV, dipole +0.36 eV and work of separation 1.12 J/m²"], "bonding": "shortest distance across 1.96 Å (Mg–O, the film's atom first); contacts within 1.17 times their covalent radii and 0.7 Å of both atoms' shortest: Mg–O 4.6 per nm² at 1.96–2.18 Å, Ba–O 3.4 per nm² at 2.64–3.09 Å, Sb–Zr 3.4 per nm² at 2.92–3.09 Å", "structure": {"cell_A": [[7.513, 5.796, 0.0], [-7.513, 5.796, 0.0], [0.0, 0.0, 53.76]], "symbols": "O Zr O O Zr O O Ge O O Zr O O Zr O O Zr O O Ge O O Zr O O Zr O O Zr O O Ge O O Zr O O Zr O O Zr O O Ge O O Zr O O Zr O O Zr O O Ge O O Zr O O Zr O O Zr O O Ge O O Zr O O Zr O O Zr O O Ge O O Zr O O Zr O O Zr O O Ge O O Zr O O Zr O O Zr O O Ge O O Zr O O Zr O O Zr O O Ge O O Zr O O Zr O O Zr O O Ge O O Zr O O Zr O O Zr O O Ge O O Zr O Mg Sb Ba Sb Mg Mg Sb Ba Sb Mg Mg Sb Ba Sb Mg Mg Sb Ba Sb Mg Mg Sb Ba Sb Mg Mg Sb Ba Sb Mg Mg Sb Ba Sb Mg Mg Sb Ba Sb Mg Mg Sb Ba Sb Mg Mg Sb Ba Sb Mg Mg Sb Ba Sb Mg Mg Sb Ba Sb Mg", "substrate_atoms": 144, "positions_from_the_learned_potential_A": [[-1.04, 7.32, 7.31], [2.79, 8.81, 7.98], [-4.06, 4.84, 7.64], [1.18, 10.21, 8.65], [-0.04, 6.25, 8.68], [1.57, 7.55, 9.14], [-1.07, 8.64, 9.6], [0.1, 9.93, 10.0], [-3.53, 5.36, 10.56], [-0.98, 6.18, 10.57], [2.49, 7.44, 11.08], [1.12, 9.4, 11.33], [-4.05, 3.16, 12.11], [-4.99, 5.1, 12.24], [0.98, 7.02, 12.39], [-1.44, 6.56, 13.11], [-0.0, 8.54, 13.35], [1.52, 9.82, 13.83], [-3.57, 4.87, 13.92], [2.5, 6.18, 14.48], [1.44, 7.49, 15.04], [-0.99, 8.34, 15.13], [2.5, 9.62, 15.61], [-1.44, 5.8, 15.85], [-4.02, 5.34, 16.57], [-0.0, 7.26, 16.74], [0.99, 9.19, 16.91], [3.57, 8.73, 17.63], [-0.0, 10.7, 17.87], [-0.99, 6.19, 18.35], [1.44, 7.04, 18.44], [2.5, 8.35, 19.0], [1.46, 9.64, 19.59], [-3.46, 4.76, 19.7], [0.01, 6.03, 20.08], [-1.43, 7.91, 20.36], [1.06, 7.48, 21.16], [0.01, 9.4, 21.26], [-6.5, 5.49, 21.42], [-3.84, 5.08, 22.19], [2.41, 6.99, 22.65], [-0.98, 8.17, 22.79], [1.31, 9.27, 23.11], [-4.91, 4.6, 23.52], [-0.79, 5.89, 24.5], [1.6, 7.22, 24.54], [-0.22, 7.96, 24.62], [-3.86, 4.08, 24.87], [1.46, 1.52, 7.31], [-2.21, 8.81, 7.98], [5.96, 4.84, 7.64], [3.69, 4.41, 8.65], [-5.05, 6.25, 8.68], [-3.44, 7.55, 9.14], [1.43, 2.84, 9.6], [2.61, 4.14, 10.0], [6.49, 5.36, 10.56], [-5.99, 6.18, 10.57], [-2.52, 7.44, 11.08], [3.62, 3.61, 11.33], [-1.54, 8.96, 12.11], [5.02, 5.1, 12.24], [-4.03, 7.02, 12.39], [-6.44, 6.56, 13.11], [2.5, 2.74, 13.35], [4.02, 4.03, 13.83], [-1.07, 10.67, 13.92], [-2.5, 6.18, 14.48], [-3.57, 7.49, 15.04], [1.52, 2.54, 15.13], [-2.5, 9.62, 15.61], [-6.44, 5.8, 15.85], [5.99, 5.34, 16.57], [-5.01, 7.26, 16.74], [3.49, 3.39, 16.91], [-1.44, 8.73, 17.63], [2.5, 4.91, 17.87], [-5.99, 6.19, 18.35], [-3.57, 7.04, 18.44], [-2.5, 8.35, 19.0], [3.96, 3.86, 19.61], [-0.98, 10.5, 19.69], [-5.04, 6.02, 20.09], [1.11, 2.14, 20.32], [-4.03, 7.54, 21.15], [2.51, 3.68, 21.3], [3.49, 5.59, 21.51], [6.11, 5.02, 22.23], [-2.5, 6.95, 22.28], [1.44, 2.54, 22.76], [3.78, 3.51, 23.18], [5.05, 4.7, 23.63], [-5.78, 6.1, 23.92], [-3.16, 6.98, 24.24], [2.56, 2.12, 24.41], [-1.41, 9.81, 24.86], [3.97, 7.32, 7.31], [0.29, 3.01, 7.98], [0.95, 4.84, 7.64], [-1.32, 4.41, 8.65], [4.97, 6.25, 8.68], [-0.93, 1.76, 9.14], [-3.57, 2.84, 9.6], [-2.4, 4.14, 10.0], [1.48, 5.36, 10.56], [4.03, 6.18, 10.57], [-0.01, 1.65, 11.08], [-1.39, 3.61, 11.33], [0.96, 3.16, 12.11], [0.01, 5.1, 12.24], [-1.52, 1.23, 12.39], [3.57, 6.56, 13.11], [-2.5, 2.74, 13.35], [-0.99, 4.03, 13.83], [1.44, 4.87, 13.92], [-0.0, 0.39, 14.48], [-1.07, 1.69, 15.04], [4.02, 8.34, 15.13], [-0.0, 3.82, 15.61], [3.57, 5.8, 15.85], [0.99, 5.34, 16.57], [5.01, 7.26, 16.74], [-1.52, 3.39, 16.91], [1.07, 2.93, 17.63], [-2.5, 4.91, 17.87], [4.02, 6.19, 18.35], [-1.07, 1.24, 18.44], [-0.0, 2.55, 19.0], [-1.05, 3.86, 19.57], [1.53, 4.74, 19.74], [4.97, 6.02, 20.14], [3.71, 7.98, 20.25], [-1.48, 1.7, 21.21], [-2.49, 3.61, 21.21], [-1.39, 5.49, 21.49], [1.21, 5.12, 22.51], [0.03, 1.12, 22.45], [3.93, 8.36, 22.77], [-1.17, 3.51, 23.21], [0.17, 4.54, 23.82], [4.2, 6.18, 24.16], [-0.81, 1.14, 24.31], [-2.41, 2.3, 24.4], [1.2, 3.72, 25.0], [0.02, 5.39, 46.45], [2.76, 5.06, 46.09], [2.48, 8.57, 45.85], [-1.59, 3.32, 45.61], [1.12, 2.95, 44.7], [3.03, 5.41, 43.22], [2.04, 8.0, 42.41], [-2.01, 2.8, 42.14], [1.46, 3.4, 41.89], [0.45, 5.97, 41.06], [2.32, 8.35, 39.52], [-2.44, 2.23, 38.69], [1.02, 2.83, 38.44], [0.73, 6.33, 38.2], [3.48, 6.01, 37.36], [-2.16, 2.59, 35.83], [0.59, 2.27, 34.99], [0.3, 5.77, 34.74], [3.77, 6.37, 34.5], [6.52, 6.04, 33.66], [0.87, 2.62, 32.13], [-0.13, 5.2, 31.29], [3.36, 5.8, 31.04], [-0.71, 0.59, 30.81], [-1.77, 3.13, 30.03], [0.21, 5.66, 28.5], [2.97, 5.29, 27.73], [6.44, 5.66, 26.86], [-1.6, 3.42, 27.21], [1.15, 3.31, 26.93], [-3.74, 8.29, 46.45], [-0.99, 7.96, 46.09], [6.24, 5.67, 45.85], [-5.35, 6.22, 45.61], [-2.64, 5.85, 44.7], [-0.72, 8.31, 43.22], [5.79, 5.1, 42.41], [-5.77, 5.7, 42.14], [-2.3, 6.3, 41.89], [-3.31, 8.87, 41.06], [6.08, 5.45, 39.52], [-6.2, 5.13, 38.69], [-2.73, 5.73, 38.44], [-3.02, 9.23, 38.2], [-0.27, 8.91, 37.36], [-5.92, 5.49, 35.83], [-3.17, 5.17, 34.99], [-3.46, 8.67, 34.74], [0.01, 9.27, 34.5], [2.76, 8.94, 33.66], [-2.88, 5.52, 32.13], [-3.89, 8.1, 31.29], [-0.43, 8.71, 30.97], [-4.51, 3.53, 30.82], [-5.49, 6.14, 29.97], [-3.52, 8.52, 28.41], [-0.8, 8.04, 27.56], [2.59, 8.73, 27.27], [-5.14, 6.55, 27.15], [-2.59, 5.62, 25.59]], "relaxed_positions_A": [[-1.04, 7.32, 7.31], [2.79, 8.81, 7.98], [-4.06, 4.84, 7.64], [1.18, 10.21, 8.65], [-0.04, 6.25, 8.68], [1.57, 7.55, 9.14], [-1.07, 8.64, 9.6], [0.1, 9.93, 10.0], [-3.53, 5.36, 10.56], [-0.98, 6.18, 10.57], [2.49, 7.44, 11.08], [1.12, 9.4, 11.33], [-4.05, 3.16, 12.11], [-4.99, 5.1, 12.24], [0.98, 7.02, 12.39], [-1.44, 6.56, 13.11], [0.0, 8.54, 13.35], [1.52, 9.82, 13.83], [-3.57, 4.87, 13.92], [2.5, 6.18, 14.48], [1.44, 7.49, 15.04], [-0.99, 8.34, 15.13], [2.5, 9.62, 15.61], [-1.44, 5.8, 15.85], [-4.02, 5.34, 16.57], [0.0, 7.26, 16.74], [0.99, 9.19, 16.91], [3.57, 8.73, 17.63], [0.0, 10.7, 17.87], [-0.99, 6.19, 18.35], [1.44, 7.04, 18.44], [2.5, 8.35, 19.0], [1.44, 9.64, 19.56], [-3.46, 4.77, 19.68], [0.02, 6.02, 20.09], [-1.43, 7.9, 20.35], [1.06, 7.44, 21.12], [0.03, 9.4, 21.27], [-6.53, 5.54, 21.38], [-3.75, 5.11, 22.18], [2.31, 7.08, 22.72], [-0.93, 8.16, 22.8], [1.54, 9.25, 22.79], [-4.84, 4.59, 23.48], [-0.87, 5.71, 24.52], [1.37, 7.4, 24.55], [-0.56, 7.79, 24.77], [-3.85, 4.04, 24.84], [1.46, 1.52, 7.31], [-2.21, 8.81, 7.98], [5.96, 4.84, 7.64], [3.69, 4.41, 8.65], [-5.05, 6.25, 8.68], [-3.44, 7.55, 9.14], [1.43, 2.84, 9.6], [2.61, 4.14, 10.0], [6.49, 5.36, 10.56], [-5.99, 6.18, 10.57], [-2.52, 7.44, 11.08], [3.62, 3.61, 11.33], [-1.54, 8.96, 12.11], [5.02, 5.1, 12.24], [-4.03, 7.02, 12.39], [-6.44, 6.56, 13.11], [2.5, 2.74, 13.35], [4.02, 4.03, 13.83], [-1.07, 10.67, 13.92], [-2.5, 6.18, 14.48], [-3.57, 7.49, 15.04], [1.52, 2.54, 15.13], [-2.5, 9.62, 15.61], [-6.44, 5.8, 15.85], [5.99, 5.34, 16.57], [-5.01, 7.26, 16.74], [3.49, 3.39, 16.91], [-1.44, 8.73, 17.63], [2.5, 4.91, 17.87], [-5.99, 6.19, 18.35], [-3.57, 7.04, 18.44], [-2.5, 8.35, 19.0], [3.95, 3.85, 19.59], [-1.0, 10.5, 19.67], [-5.03, 6.04, 20.11], [1.14, 2.18, 20.3], [-4.01, 7.54, 21.14], [2.52, 3.7, 21.32], [3.45, 5.64, 21.5], [6.09, 5.01, 22.23], [-2.46, 6.96, 22.26], [1.47, 2.54, 22.76], [3.79, 3.51, 23.15], [5.03, 4.72, 23.64], [-5.7, 6.08, 23.87], [-3.02, 7.04, 24.29], [2.6, 2.1, 24.41], [-1.5, 9.75, 24.89], [3.97, 7.32, 7.31], [0.29, 3.01, 7.98], [0.95, 4.84, 7.64], [-1.32, 4.41, 8.65], [4.97, 6.25, 8.68], [-0.93, 1.76, 9.14], [-3.57, 2.84, 9.6], [-2.4, 4.14, 10.0], [1.48, 5.36, 10.56], [4.03, 6.18, 10.57], [-0.01, 1.65, 11.08], [-1.39, 3.61, 11.33], [0.96, 3.16, 12.11], [0.01, 5.1, 12.24], [-1.52, 1.23, 12.39], [3.57, 6.56, 13.11], [-2.5, 2.74, 13.35], [-0.99, 4.03, 13.83], [1.44, 4.87, 13.92], [0.0, 0.39, 14.48], [-1.07, 1.69, 15.04], [4.02, 8.34, 15.13], [0.0, 3.82, 15.61], [3.57, 5.8, 15.85], [0.99, 5.34, 16.57], [5.01, 7.26, 16.74], [-1.52, 3.39, 16.91], [1.07, 2.93, 17.63], [-2.5, 4.91, 17.87], [4.02, 6.19, 18.35], [-1.07, 1.24, 18.44], [0.0, 2.55, 19.0], [-1.07, 3.85, 19.54], [1.53, 4.74, 19.72], [4.96, 6.01, 20.18], [3.73, 7.99, 20.22], [-1.46, 1.68, 21.16], [-2.48, 3.59, 21.21], [-1.35, 5.47, 21.49], [1.21, 5.13, 22.57], [0.02, 1.15, 22.47], [3.98, 8.31, 22.76], [-1.1, 3.37, 23.15], [0.17, 4.45, 23.83], [4.13, 6.17, 24.19], [-0.83, 1.04, 24.3], [-2.4, 2.24, 24.41], [1.19, 3.62, 25.0], [-0.13, 5.24, 46.5], [2.62, 4.91, 46.14], [2.34, 8.41, 45.91], [-1.74, 3.17, 45.66], [0.98, 2.8, 44.75], [2.89, 5.26, 43.27], [1.89, 7.85, 42.46], [-2.15, 2.65, 42.19], [1.31, 3.25, 41.95], [0.31, 5.82, 41.11], [2.18, 8.2, 39.58], [-2.59, 2.08, 38.74], [0.88, 2.68, 38.49], [0.59, 6.18, 38.25], [3.34, 5.86, 37.41], [-2.3, 2.44, 35.88], [0.45, 2.11, 35.04], [0.15, 5.61, 34.8], [3.62, 6.22, 34.55], [6.37, 5.89, 33.72], [0.73, 2.47, 32.18], [-0.28, 5.05, 31.34], [3.23, 5.67, 31.12], [-0.84, 0.44, 30.81], [-1.92, 2.98, 30.08], [0.1, 5.51, 28.6], [2.85, 5.18, 27.76], [6.3, 5.53, 26.99], [-1.7, 3.29, 27.22], [1.05, 3.21, 26.91], [-3.88, 8.14, 46.5], [-1.14, 7.8, 46.14], [6.09, 5.51, 45.91], [-5.5, 6.07, 45.66], [-2.78, 5.7, 44.75], [-0.87, 8.16, 43.27], [5.65, 4.95, 42.46], [-5.91, 5.54, 42.19], [-2.44, 6.15, 41.95], [-3.45, 8.72, 41.11], [5.93, 5.3, 39.58], [-6.34, 4.98, 38.74], [-2.88, 5.58, 38.49], [-3.17, 9.08, 38.25], [-0.42, 8.75, 37.41], [-6.06, 5.33, 35.88], [-3.31, 5.01, 35.04], [-3.6, 8.51, 34.8], [-0.14, 9.11, 34.55], [2.61, 8.79, 33.72], [-3.03, 5.37, 32.18], [-4.03, 7.95, 31.34], [-0.57, 8.57, 31.09], [-4.65, 3.38, 30.81], [-5.61, 5.98, 30.0], [-3.69, 8.41, 28.54], [-1.0, 7.87, 27.65], [2.43, 8.59, 27.2], [-5.24, 6.46, 27.13], [-2.69, 5.55, 25.7]], "largest_force_eV_per_A": 0.074}, "run_times": ["structure search with the learned potential PET-MAD and D3 (204 atoms): 1,192 s on 16 vCPUs (AMD EPYC).", "r²SCAN+rVV10 potentials and edges of a bulk crystal in our DFT code, 2 runs (5 to 12 atoms): 6 to 9 s each on 16 vCPUs (AMD EPYC, Intel Xeon).", "HSE06 band edges of a bulk crystal in our DFT code, 2 runs (5 to 12 atoms): 8 to 13 s each on 16 vCPUs (AMD EPYC).", "r²SCAN+rVV10 relaxation of a slab in our DFT code, 7 runs (60 to 204 atoms): 56 to 972 s each on 16 vCPUs (AMD EPYC).", "r²SCAN+rVV10 single point of a slab in our DFT code, 7 runs (60 to 204 atoms): 21 to 161 s each on 16 vCPUs (AMD EPYC, Intel Xeon)."]}